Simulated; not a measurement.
{"property": "cleavage with guests", "host": "Cu", "host_structure": "fcc", "plane": "(1 0 0)", "guest": "H between sites", "coverage": "3.92 per nm², which is 1 in 4 of the plane's own cells", "series": ["The cleavage of fcc Cu on (1 0 0), with guests between sites, 1 in 4 cells", "The cleavage of fcc Cu on (1 0 0), with H between sites"], "definition": "The guests lie in an ordered sheet at the cut. The work of separation is the energy to part the crystal at a cut, per unit area, and so is the sum of the two new faces' energies. The rigid one moves the two sides apart with no atom relaxed, and the traction is its slope with the opening. The relaxed work's change for each guest is the guest's energy on the new face less that in the crystal, which is the segregation energy in Rice and Wang's theory of embrittlement. A negative one weakens the crystal. The number of guests is fixed, as in a fast fracture, and every cell is neutral. The relaxed work takes them from their lowest form in the crystal to their lowest on a face, and the rigid one parts the crystal as it has relaxed around them. The rigid values are those of one cut. The cut one layer further along, or one that leaves the guests on the other half, can be weaker. Other defects of the same atoms in the crystal, such as a guest on a host atom's site, with that atom pushed out, weren't searched, and may be lower. The z axis is the plane's normal, so a slab's upper face is (1 0 0).", "method": "r²SCAN in VASP 6.6.1 (a patched build), on 32 sites that are 14.3 Å thick, in a cell of 5.05 × 5.05 Å, with about 12.5 Å of vacuum once they're apart. The learned potential PET-MAD ranked the plane's cuts, of which r²SCAN's lowest was taken, and searched the clean faces for a reconstruction in this cell. It then relaxed the guest from a grid over the faces and from just under them, and from the crystal's empty spheres near the cut, in 140 relaxations. r²SCAN relaxed the lowest forms, and every value and structure here is DFT's. In the crystal the plane's lattice and the cell's lean were held, and its height relaxed on the coarser mesh, so the traction at no opening isn't quite zero. The guest was given no moment of its own in its relaxations. Proposed forms in which a layer peels off, or a whole dense plane of a clean face slides onto other sites, were left out, since in a metastable crystal they begin another phase. The slab's middle, with 8 of its atoms, was held as in the crystal. The rest was relaxed on 36 k-points, and the energy is on 121 k-points, with Methfessel–Paxton smearing of 0.3 eV and, where its faces differ, a dipole correction. A relaxation had that only if the slab has a gap and its two vacuum levels differ by over 1 eV. The closed cell has the same points in the plane, and its cut was opened by lengthening its third vector, with fewer points along that as it opens, which can move the curve's tail by up to 3% of the work. All values are from plane waves to 600 eV and the PAW datasets Cu_GW and H_GW. Stresses were corrected for the basis's Pulay stress. The clean cells were run without spin. PBEsol, RPBE and r²SCAN+rVV10 repeated the key energies, and the traction at r²SCAN's peak, as single points on its structures, strained to their own lattices, but for r²SCAN+rVV10, which is on r²SCAN's. The other functionals had the starting moments of r²SCAN's magnetic states, and tried no others. Bader's charges are from critic2. Neighbours are listed out to 3.08 Å, or to 1.22 times the nearest one's distance if that is more, and gaps are those on the k-mesh. There is no spin–orbit coupling, zero-point motion or temperature.", "known_errors": "On the cases calculated so far, the main method passed its check against published measurements, most of them taken from abstracts or at second hand: against hydrogen's measured heats of adsorption on metals, less those of solution, the sign was right in 16 of 16. The size was off by 27% (0.19 eV) at the median of 16, and typically 1.3 times the measured one, and the order was right in 96% of the pairs whose measurements differ by over 30%. In a few tests, a finer k-mesh, a thicker slab or single points in a second code, our DFT code, moved a guest's change in the relaxed work by about 0.01 eV, or under 1% of its cell's work. A harder search of 9 random cases moved none by over 0.01 eV. Those forms are included, but a face, or a guest on a site, may have a lower one too. The changes in the rigid work and the traction depend far more on the guest's form, and on how it lies to the cut: with N in AlN, two equally low forms give the first as 0.0 and −1.0 eV. ", "change_in_the_relaxed_work_eV_per_guest": {"r2SCAN": -0.69, "PBEsol": -0.63, "RPBE": -0.55, "r2SCAN+rVV10": -0.7}, "agreement_on_that_change": "The methods agree on the sign. They span 0.15 eV, or 23% of their mean size.", "change_in_the_relaxed_work_percent": {"r2SCAN": -12.4, "PBEsol": -10.8, "RPBE": -13.1, "r2SCAN+rVV10": -10.7}, "change_in_the_rigid_work_eV_per_guest": {"r2SCAN": -0.51, "PBEsol": -0.47, "RPBE": -0.42, "r2SCAN+rVV10": -0.52}, "change_in_the_peak_traction_percent": {"r2SCAN": -8.8, "PBEsol": -8.0, "RPBE": -9.0, "r2SCAN+rVV10": -8.2}, "agreement_on_the_traction's_change": "The methods agree on the sign. They span 1 percentage points, or 12% of their mean size.", "relaxed_work_of_separation_J_per_m2": {"with_guests": {"r2SCAN": 3.05, "PBEsol": 3.25, "RPBE": 2.16, "r2SCAN+rVV10": 3.64}, "clean": {"r2SCAN": 3.48, "PBEsol": 3.64, "RPBE": 2.49, "r2SCAN+rVV10": 4.07}}, "peak_traction_GPa": {"with_guests": {"r2SCAN": 21.5, "PBEsol": 22.9, "RPBE": 16.6, "r2SCAN+rVV10": 23.2}, "clean": {"r2SCAN": 23.5, "PBEsol": 24.9, "RPBE": 18.2, "r2SCAN+rVV10": 25.2}}, "cut": {"bonds_broken_in_the_cell": "16 Cu–Cu of 2.53 Å", "outermost_atoms": "4 Cu on both faces", "gap_between_its_atomic_planes_ang": 1.79}, "perfect_crystal_r2SCAN": {"space_group": "Fm-3m (225)", "conventional_cell_to_which_the_indices_refer": {"a_ang": 3.573}, "atoms": [{"element": "Cu", "neighbours_ang": "12 Cu at 2.527", "bader_charge_e": 0.0}]}, "guest_in_the_crystal_r2SCAN": {"distance_from_the_cut's_middle_ang": 0.91, "neighbours_ang": "4 Cu at 1.818, 2 Cu at 1.852", "bader_charge_e": -0.27, "expansion_along_the_normal_ang": 0.1, "starts_on_the_coarser_mesh": [{"start": "one of the search's", "ended": "as the one given"}, {"start": "one of the search's", "energy_eV": 0.16, "distance_from_the_cut's_middle_ang": 0.0, "neighbours_ang": "4 Cu at 1.640, 8 Cu at 2.975, 4 Cu at 3.027"}, {"start": "a shake of the best", "energy_eV": 0.0}], "structure": {"cell_ang": [[5.053, 0.0, 0.0], [0.0, 5.053, 0.0], [0.0, 0.0, 14.395]], "atoms_ang": ["Cu 1.229 1.231 0.890", "Cu 2.515 2.517 2.742", "Cu 3.779 3.781 4.511", "Cu 5.042 5.043 6.296", "Cu 6.304 6.306 8.088", "Cu 7.569 7.570 9.875", "Cu 8.832 8.834 11.665", "Cu 10.095 10.097 13.461", "Cu 1.229 3.802 0.890", "Cu 2.515 5.043 2.720", "Cu 3.779 6.306 4.511", "Cu 5.042 7.570 6.302", "Cu 6.304 8.835 8.088", "Cu 7.569 10.097 9.873", "Cu 8.832 11.360 11.665", "Cu 10.095 12.624 13.455", "Cu 3.801 1.231 0.890", "Cu 5.042 2.517 2.720", "Cu 6.305 3.781 4.511", "Cu 7.569 5.043 6.302", "Cu 8.833 6.306 8.088", "Cu 10.095 7.570 9.873", "Cu 11.358 8.834 11.665", "Cu 12.622 10.097 13.455", "Cu 3.801 3.802 0.890", "Cu 5.042 5.043 2.714", "Cu 6.305 6.306 4.511", "Cu 7.569 7.570 6.300", "Cu 8.833 8.835 8.088", "Cu 10.095 10.097 9.879", "Cu 11.358 11.360 11.665", "Cu 12.622 12.624 13.434", "H 2.515 7.570 0.890"]}}, "guest_on_a_face_r2SCAN": {"face": "upper", "height_over_the_host's_outermost_atom_ang": 0.57, "neighbours_ang": "4 Cu at 1.857, 1 Cu at 2.395", "bader_charge_e": -0.3, "work_function_eV": 4.56, "starts_on_the_coarser_mesh": [{"start": "one of the search's", "ended": "as the one given"}, {"start": "one of the search's", "energy_eV": 0.11, "face": "upper", "height_over_the_host's_outermost_atom_ang": 1.05, "neighbours_ang": "2 Cu at 1.630, 4 Cu at 3.044"}, {"start": "a shake of the best", "energy_eV": 0.0}], "structure": {"cell_ang": [[5.053, 0.0, 0.0], [0.0, 5.053, 0.0], [0.0, 0.0, 25.0]], "atoms_ang": ["Cu 1.264 1.263 6.286", "Cu 2.527 2.526 8.019", "Cu 3.791 3.790 9.818", "Cu 5.054 5.053 11.610", "Cu 6.317 6.316 13.397", "Cu 7.589 7.588 15.188", "Cu 8.844 8.843 17.051", "Cu 10.121 10.120 18.745", "Cu 1.264 3.790 6.286", "Cu 2.527 5.053 8.019", "Cu 3.791 6.316 9.817", "Cu 5.054 7.580 11.610", "Cu 6.317 8.843 13.397", "Cu 7.589 10.098 15.188", "Cu 8.844 11.370 16.973", "Cu 10.121 12.619 18.745", "Cu 3.791 1.263 6.286", "Cu 5.054 2.526 8.019", "Cu 6.317 3.790 9.817", "Cu 7.581 5.053 11.610", "Cu 8.844 6.316 13.397", "Cu 10.099 7.588 15.188", "Cu 11.371 8.843 16.973", "Cu 12.620 10.120 18.745", "Cu 3.791 3.790 6.287", "Cu 5.054 5.053 8.019", "Cu 6.317 6.316 9.820", "Cu 7.581 7.580 11.610", "Cu 8.844 8.843 13.397", "Cu 10.099 10.098 15.188", "Cu 11.371 11.370 16.921", "Cu 12.620 12.619 18.745", "H 1.264 1.263 19.315"]}}, "clean_slab_r2SCAN": {"work_function_eV": 4.56, "largest_move_from_the_crystal's_sites_ang": 0.03}, "rigid_opening_with_guests_r2SCAN": {"columns": ["opening_ang", "energy_J_per_m2", "traction_GPa"], "rows": ["0 | 0.0 | 0.26", "0.25 | 0.238 | 16.6", "0.45 | 0.621 | 21.1", "0.55 | 0.833 | 21.5", "0.65 | 1.045 | 21.2", "0.9 | 1.54 | 18.4", "1.4 | 2.28 | 11.5", "2.2 | 2.873 | 4.42", "apart | 3.192 | –"]}, "rigid_opening_clean_r2SCAN": {"columns": ["opening_ang", "energy_J_per_m2", "traction_GPa"], "rows": ["0 | 0.0 | 0.1", "0.25 | 0.249 | 17.7", "0.45 | 0.664 | 22.7", "0.58 | 0.967 | 23.5", "0.65 | 1.13 | 23.3", "0.9 | 1.684 | 20.7", "1.4 | 2.515 | 12.8", "2.2 | 3.167 | 4.8", "apart | 3.513 | –"]}, "run_times": ["r²SCAN relaxation of the crystal, in VASP (1 atoms): 227 s on 16 vCPUs (AMD EPYC).", "a search of cuts and their faces on the learned potential PET-MAD (8 atoms): 60 s on 16 vCPUs (AMD EPYC).", "r²SCAN relaxation of a slab, in VASP (8 atoms): 139 s on 16 vCPUs (AMD EPYC).", "r²SCAN relaxation of a slab, from a shake, in VASP (8 atoms): 301 s on 16 vCPUs (AMD EPYC).", "a search of faces in a wider cell on the learned potential PET-MAD (32 atoms): 388 s on 16 vCPUs (AMD EPYC).", "r²SCAN relaxation of a slab, in VASP, 3 runs (32 to 33 atoms): 419 to 969 s each on 32 vCPUs (AMD EPYC).", "r²SCAN relaxation of a slab, from a shake, in VASP, 2 runs (32 to 33 atoms): 1,753 to 2,096 s each on 32 vCPUs (AMD EPYC).", "a search of a guest's sites on the learned potential PET-MAD (32 atoms): 81 s on 16 vCPUs (AMD EPYC).", "r²SCAN single point of the closed cell, in VASP, 3 runs (32 to 33 atoms): 572 to 689 s each on 32 vCPUs (AMD EPYC).", "r²SCAN single point of a slab, in VASP, 4 runs (32 to 33 atoms): 613 to 1,031 s each on 32 vCPUs (AMD EPYC, Intel Xeon).", "r²SCAN single point of a partly opened cut, in VASP, 14 runs (32 to 33 atoms): 395 to 1,127 s each on 32 vCPUs (AMD EPYC, Intel Xeon).", "PBEsol relaxation of the crystal, in VASP (1 atoms): 38 s on 16 vCPUs (AMD EPYC).", "PBEsol single point of the closed cell, in VASP, 2 runs (32 to 33 atoms): 482 to 678 s each on 32 vCPUs (AMD EPYC).", "PBEsol single point of a slab, in VASP, 4 runs (32 to 33 atoms): 436 to 573 s each on 32 vCPUs (AMD EPYC, Intel Xeon).", "PBEsol single point of a partly opened cut, in VASP, 2 runs (32 to 33 atoms): 337 to 432 s each on 32 vCPUs (AMD EPYC, Intel Xeon).", "RPBE relaxation of the crystal, in VASP (1 atoms): 43 s on 16 vCPUs (AMD EPYC).", "RPBE single point of the closed cell, in VASP, 2 runs (32 to 33 atoms): 410 to 742 s each on 32 vCPUs (AMD EPYC).", "RPBE single point of a slab, in VASP, 4 runs (32 to 33 atoms): 556 to 845 s each on 32 vCPUs (AMD EPYC, Intel Xeon).", "RPBE single point of a partly opened cut, in VASP, 2 runs (32 to 33 atoms): 307 to 471 s each on 32 vCPUs (AMD EPYC, Intel Xeon).", "r²SCAN+rVV10 single point of the closed cell, in VASP, 2 runs (32 to 33 atoms): 829 to 903 s each on 32 vCPUs (AMD EPYC, Intel Xeon).", "r²SCAN+rVV10 single point of a slab, in VASP, 4 runs (32 to 33 atoms): 697 to 994 s each on 32 vCPUs (AMD EPYC, Intel Xeon).", "r²SCAN+rVV10 single point of a partly opened cut, in VASP, 2 runs (32 to 33 atoms): 703 to 972 s each on 32 vCPUs (AMD EPYC).", "a search of a guest's sites under the faces on the learned potential PET-MAD (32 atoms): 25 s on 16 vCPUs (AMD EPYC).", "a search of a guest's sites in the crystal on the learned potential PET-MAD (32 atoms): 78 s on 16 vCPUs (Intel Xeon).", "r²SCAN relaxation of the crystal with its guest, in VASP, 2 runs (33 atoms): 556 to 624 s each on 32 vCPUs (AMD EPYC).", "r²SCAN relaxation of the crystal with its guest, from a shake, in VASP (33 atoms): 1,682 s on 32 vCPUs (AMD EPYC)."]}